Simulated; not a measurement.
{"property": "binding of a point defect to a dislocation", "host": "W", "host_structure": "bcc", "dislocation": "1/2⟨111⟩ edge dislocation", "burgers_vector": "1/2⟨111⟩, 2.73 Å long", "line": "⟨112⟩", "glide_plane": "{110}", "defect": "interstitial Cl", "series": ["Interstitials at the 1/2⟨111⟩ edge dislocation in W, by defect", "Interstitial Cl at the dislocations of W, by dislocation", "Interstitial Cl at the 1/2⟨111⟩ edge dislocation in bcc elements, by host"], "definition": "The defect's energy in the perfect crystal less that at its best place found at the core, each over the same cell without it, so that a positive value means attraction. The defect is defined by the atoms added and removed, and may take any shape.", "cell": "A periodic cell of 609 atoms, 7.7 Å long along the line, has two straight dislocations of opposite sign. Each lies 24 Å from the nearest other, and the cell was strained to cancel its mean normal stresses across the line, which leaves shear stresses of up to 0.2 GPa. One dislocation takes the defect.", "method": "Plane-wave PAW DFT in our DFT code, at 0 K, with no vibrations or spin–orbit coupling. Every run has a cutoff of 330 eV (the middle of its fade, and below the program's default for many elements), with our DFT code's larger frozen core for W, and Gaussian smearing of 0.25 eV. PBEsol relaxed the structures, at its own lattice. The values in r²SCAN and RPBE are single points on those, scaled to each one's own volume. Each supercell's energy follows our DFT code's search for lower electronic states, magnetic ones included. The reference is a perfect supercell of 216 atoms with the same length along the line. Forces are under 0.02 eV/Å, with the atoms over 11 Å across the line from the defect held, on a 1×1×2 k-mesh that is shifted by a quarter step. Half-shifted meshes of 2×2×8 and 3×3×8 in the two cells, run from the same moments with no new search, change PBEsol's binding by +0.11 eV, which is added to each method's value. They also decide between places within 0.08 eV.", "search": "At the core the learned potential PET-MAD made 88 relaxations, from unlike hollows and other places and from random leaps. DFT relaxed 2 structures: the lowest of those. The perfect crystal was searched likewise, with 1 in DFT.", "known_errors": "This kind of calculation narrowly missed its check against measurements. r²SCAN gave 9 of 13 bindings within a factor of 1.5 (median error 18%), while H in Al, N in Fe, O in Ta and Ag in Al were 36 to 70% too weak. Differences between like cases had 13 of 16 signs right, but a median error of 53%, where 50% was allowed. That covers only the hosts Al, Fe, Ni, Cu, Ag, Ta and W. In a test with embedded-atom potentials, this cell bound a vacancy 6% more strongly in W and 2% more strongly in Fe than a cell over twice as wide. In 5 DFT repeats, a line at least half as long again changed the binding by 0.015 eV (3%) on average. In 11 random cases, a search twice as wide and from another seed changed none by over 0.03 eV (3%). On nine bindings in Al, Cu, Mo and W, eight of them in smaller cells, r²SCAN in VASP differed by 0.012 eV (2%) on average, and by at most 0.035 eV (9%). On 27 in Al, Nb and Ta it differed by 0.029 eV (4%) on average, and most for Fe, whose moments differed too: by 0.12 eV (14%) in Ta, and by 0.23 eV in Nb, where our DFT code found no binding. In 58 tests of r²SCAN, PBEsol and RPBE on small cells, these settings gave forces within 0.5% of those at 600 eV with the default cores.", "binding_energy_eV": {"PBEsol": 6.13, "r²SCAN": 6.46, "RPBE": 5.96}, "agreement": "All find attraction. They span 0.50 eV, or 8% of their mean size.", "structures_in_PBEsol": {"about": "Of the main states. Atoms are given in Å from the guest, with z along the line, and at the core y normal to {110}. The crystal's nearest neighbours are 2.73 Å apart. An interstitial's clean site is the six nearest atoms of the clean cell. A Löwdin charge depends on its basis, and suits only a comparison of the two places.", "clean_core": {"atoms_unlike_the_crystal's_by_common_neighbour_analysis_in_7.73_ang_of_line": {"other": 12}}, "at_the_core": {"ang_from_the_core's_middle": 1.5, "side": "away from the extra half-plane (stretched)", "clean_site's_Voronoi_volume_percent_over_the_crystal's": 7.8, "nearest_atoms": "6 W at 2.30–2.71 Å", "host_atoms_that_moved_over_0.3_bonds": 0, "Lowdin_charge_e": 0.35, "moment_added_to_the_cell_muB": 0.0, "atoms": ["Cl 0.00 0.00 0.00", "W -2.06 0.18 1.00", "W 1.37 0.11 -1.88", "W 2.14 0.18 0.96", "W 0.95 -2.23 -0.38", "W -0.50 2.38 -0.42", "W -1.59 -2.15 -0.39", "W -0.73 -2.17 2.20", "W 0.57 2.32 2.20", "W -2.82 0.27 -1.71", "W 1.77 -2.14 2.24", "W 2.66 2.43 -0.41", "W -0.66 0.22 3.57", "W 0.10 -2.16 -2.96", "W 3.47 -2.02 -0.36", "W -1.48 2.38 -2.94"]}, "in_the_perfect_crystal": {"nearest_atoms": "4 W at 2.15–2.17 Å", "host_atoms_that_moved_over_0.3_bonds": 0, "Lowdin_charge_e": 0.61, "moment_added_to_the_cell_muB": 0.0, "atoms": ["Cl 0.00 0.00 0.00", "W 1.62 1.41 -0.04", "W 0.52 -1.42 1.53", "W -1.70 1.34 -0.12", "W -0.65 -1.34 -1.58", "W -0.50 1.13 2.53", "W 2.25 -1.12 -1.28", "W -2.36 -1.13 1.19", "W 0.39 1.14 -2.64", "W 2.25 1.11 2.58", "W 3.18 -1.11 1.27", "W 0.39 3.40 1.24", "W 1.32 -3.41 -0.04", "W -0.49 3.39 -1.36", "W -1.43 -3.40 -0.04", "W -3.30 -1.12 -1.37", "W -2.37 1.12 -2.69"]}}, "run_times": ["PBEsol relaxation of the host alone in the dipole's cell, with a search for lower electronic states, in our DFT code (609 atoms): 160 s on one H200.", "a search of a defect's sites and shapes, with the learned potential PET-MAD, 2 runs (216 to 609 atoms): 344 to 674 s each on 16 vCPUs (AMD EPYC).", "PBEsol relaxation of the defect in the dipole's cell, with a search for lower electronic states, in our DFT code, 2 runs (610 atoms): 129 to 140 s each on one H100.", "PBEsol single point of the host alone in the dipole's cell, on a finer mesh, in our DFT code (609 atoms): 91 s on one H200.", "PBEsol single point of the defect in the dipole's cell, on a finer mesh, in our DFT code (610 atoms): 89 s on one H100.", "r²SCAN single point of the defect in the dipole's cell, with a search for lower electronic states, in our DFT code (610 atoms): 195 s on one H100.", "r²SCAN single point of the host alone in the dipole's cell, with a search for lower electronic states, in our DFT code (609 atoms): 192 s on one H200.", "RPBE single point of the defect in the dipole's cell, with a search for lower electronic states, in our DFT code (610 atoms): 106 s on one H100.", "RPBE single point of the host alone in the dipole's cell, with a search for lower electronic states, in our DFT code (609 atoms): 109 s on one H200.", "PBEsol relaxation of the host alone in the perfect supercell, with a search for lower electronic states, in our DFT code (216 atoms): 879 s on 8 vCPUs (AMD EPYC).", "PBEsol relaxation of the defect in the perfect supercell, with a search for lower electronic states, in our DFT code (217 atoms): 24 s on one H100.", "PBEsol single point of the host alone in the perfect supercell, on a finer mesh, in our DFT code (216 atoms): 26 s on one H200.", "PBEsol single point of the defect in the perfect supercell, on a finer mesh, in our DFT code (217 atoms): 30 s on one H100.", "r²SCAN single point of the defect in the perfect supercell, with a search for lower electronic states, in our DFT code (217 atoms): 30 s on one H100.", "r²SCAN single point of the host alone in the perfect supercell, with a search for lower electronic states, in our DFT code (216 atoms): 1,447 s on 8 vCPUs (AMD EPYC).", "RPBE single point of the defect in the perfect supercell, with a search for lower electronic states, in our DFT code (217 atoms): 19 s on one H100.", "RPBE single point of the host alone in the perfect supercell, with a search for lower electronic states, in our DFT code (216 atoms): 934 s on 8 vCPUs (AMD EPYC)."]}